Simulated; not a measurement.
{"series": "Nb clusters on monolayer 1T-PtSe₂", "what_changes": "the number of atoms", "about": "These values are gathered from the members' own records, and the series may have further members that aren't given here. A pair of members is compared in the methods that have both. The methods disagree on it if two put it in opposite orders, each by more than any stated margin, and it's otherwise too close to tell if one is within that margin. Signs are counted likewise. A percentage is null where the mean size is within the margin. Agreement between methods doesn't show that they're right.", "quantities": [{"quantity": "energy per atom over the bulk metal, in eV", "methods_and_checks": ["Slab DFT in our DFT code, on the lowest flat and heaped clusters that a search with learned potentials and DFT found. Each semilocal method relaxed those, and any hybrid's or VASP's values are single points. A positive binding is a gain. One that breaks or much stretches a bond of the slab counts as reacted, and is used only where no other was found, or where most clusters react. A cluster is heaped if an atom sits on top of others, or stands over 1.2 Å above one and clearly further from the slab, so an upright one counts. Any other is called flat, and can be tilted, puckered or even three-dimensional. Either may be a saddle. This method missed our own marks against measurements. In r²SCAN+rVV10, dimers' binding on metals had a median error of 47% (0.09 eV; always guessing the measured median gives 34%), too strong in 6 of 14, with the right sign in 10 of 11 changes over 0.1 eV. Lone atoms' binding, nearly all on metals, had a median error of 26% (0.53 eV; always guessing the measured median gives 15%), too strong in 21 of 26, with the right sign in 48 of 62 changes over 0.1 eV. Whether the flat cluster of six is the lower gave the observed wetting in 50 of 59 pairs, and wrongly said 'wets' in 9 and 'does not wet' in 0, while guessing that metals alone are wetted gets 50. No nitride, silica or passivated face was among these. The search can miss a form's lowest cluster, and the slab, its mesh or a sheet's cell can be too small. A search of twice the effort from another seed, on 25 random pairs whose surface mostly stays intact, ended over 0.1 eV lower for 8 of 129 structures and as much higher for 1 (by at most 1.2 eV, or 11% of that one's binding against free atoms). It found 6 forms that the first hadn't, and missed 3. With a denser mesh (and a metal one layer thicker) or a wider sheet, the binding per atom of 12 clusters of four against free atoms moved by at most 0.09 eV (2%). Heaped less flat moved by at most 0.11 eV (10% of its mean size), but for one case whose new search missed the lowest heap, by 2.0 eV."], "members": [{"member": "3 atoms", "note": "A reacted structure lies 7.4 eV lower in r²SCAN+rVV10. Its own record lists doubts.", "r²SCAN+rVV10": 2.43, "PBEsol": 2.41, "rev-vdW-DF2": 2.37}, {"member": "6 atoms", "note": "Its flat form's atoms differ in height by 1.5 Å, so that form isn't a level layer. A reacted structure lies 13.0 eV lower in r²SCAN+rVV10. Its own record lists doubts.", "r²SCAN+rVV10": 2.04, "PBEsol": 2.02, "rev-vdW-DF2": 1.99}], "agreement": {"margin": 0.04, "all methods": {"on_each_member's_sign": {"agree": 2, "disagree": 0}, "on_each_pair's_order": {"agree": 1, "disagree": 0}}, "PBEsol against r²SCAN+rVV10": {"on_each_member's_sign": {"agree": 2, "disagree": 0}, "on_each_pair's_order": {"agree": 1, "disagree": 0}, "mean_difference": -0.02, "mean_absolute_difference_as_percent_of_the_mean_size": 0.9, "mean_absolute_difference_in_changes_between_members_as_percent_of_their_mean_size": 0.0}, "rev-vdW-DF2 against r²SCAN+rVV10": {"on_each_member's_sign": {"agree": 2, "disagree": 0}, "on_each_pair's_order": {"agree": 1, "disagree": 0}, "mean_difference": -0.055, "mean_absolute_difference_as_percent_of_the_mean_size": 2.5, "mean_absolute_difference_in_changes_between_members_as_percent_of_their_mean_size": 2.6}}}]}